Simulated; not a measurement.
{"series": "W clusters on Ge(100)-(2×1), with one H on each dimer atom", "what_changes": "the number of atoms", "about": "These values are gathered from the members' own records, and the series may have further members that aren't given here. A pair of members is compared in the methods that have both. The methods disagree on it if two put it in opposite orders, each by more than any stated margin, and it's otherwise too close to tell if one is within that margin. Signs are counted likewise. A percentage is null where the mean size is within the margin. Agreement between methods doesn't show that they're right.", "quantities": [{"quantity": "energy per atom over the bulk metal, in eV", "methods_and_checks": ["Slab DFT in our DFT code, on the lowest flat and heaped clusters that a search with learned potentials and DFT found. Each semilocal method relaxed those, and any hybrid's or VASP's values are single points. A positive binding is a gain. One that breaks or much stretches a bond of the slab counts as reacted, and is used only where no other was found, or where most clusters react. A cluster is heaped if an atom sits on top of others, or stands over 1.2 Å above one and clearly further from the slab, so an upright one counts. Any other is called flat, and can be tilted, puckered or even three-dimensional. Either may be a saddle. This method missed our own marks against measurements. In r²SCAN+rVV10, dimers' binding on metals had a median error of 47% (0.09 eV; always guessing the measured median gives 34%), too strong in 6 of 14, with the right sign in 10 of 11 changes over 0.1 eV. Lone atoms' binding, nearly all on metals, had a median error of 26% (0.53 eV; always guessing the measured median gives 15%), too strong in 21 of 26, with the right sign in 48 of 62 changes over 0.1 eV. Whether the flat cluster of six is the lower gave the observed wetting in 50 of 59 pairs, and wrongly said 'wets' in 9 and 'does not wet' in 0, while guessing that metals alone are wetted gets 50. No nitride, silica or passivated face was among these. The search can miss a form's lowest cluster, and the slab, its mesh or a sheet's cell can be too small. A search of twice the effort from another seed, on 25 random pairs whose surface mostly stays intact, ended over 0.1 eV lower for 8 of 129 structures and as much higher for 1 (by at most 1.2 eV, or 11% of that one's binding against free atoms). It found 6 forms that the first hadn't, and missed 3. With a denser mesh (and a metal one layer thicker) or a wider sheet, the binding per atom of 12 clusters of four against free atoms moved by at most 0.09 eV (2%). Heaped less flat moved by at most 0.11 eV (10% of its mean size), but for one case whose new search missed the lowest heap, by 2.0 eV."], "members": [{"member": "2 atoms", "note": "The surface reacts, and a lower structure may well have been missed.", "r²SCAN+rVV10": 2.68, "PBEsol": 2.43, "rev-vdW-DF2": 2.33}, {"member": "3 atoms", "note": "The surface reacts, and a lower structure may well have been missed.", "r²SCAN+rVV10": 2.4, "PBEsol": 2.1, "rev-vdW-DF2": 2.04}], "agreement": {"margin": 0.04, "all methods": {"on_each_member's_sign": {"agree": 2, "disagree": 0}, "on_each_pair's_order": {"agree": 1, "disagree": 0}}, "PBEsol against r²SCAN+rVV10": {"on_each_member's_sign": {"agree": 2, "disagree": 0}, "on_each_pair's_order": {"agree": 1, "disagree": 0}, "mean_difference": -0.275, "mean_absolute_difference_as_percent_of_the_mean_size": 10.8, "mean_absolute_difference_in_changes_between_members_as_percent_of_their_mean_size": 17.9}, "rev-vdW-DF2 against r²SCAN+rVV10": {"on_each_member's_sign": {"agree": 2, "disagree": 0}, "on_each_pair's_order": {"agree": 1, "disagree": 0}, "mean_difference": -0.355, "mean_absolute_difference_as_percent_of_the_mean_size": 14.0, "mean_absolute_difference_in_changes_between_members_as_percent_of_their_mean_size": 3.6}}}]}